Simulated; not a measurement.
{"formula": "Pt3InSb2", "space_group": "Cmcm", "property": "orbital make-up of the electronic states", "method": {"name": "r²SCAN, with Löwdin's projections of the states", "program": "our DFT code", "known_error": "In our tests on 61 crystals, our DFT code and VASP agreed within 0.05 eV on a centre and 1 point on a share nine times in ten, but another choice of orbitals often changes a share by 10 to 60% of itself, and typically moves a centre by 0.1 eV, or by 0.3 for an early metal's d and 0.7 for a metal's p."}, "notes": ["Our DFT code projects the states on free atoms' orbitals, made orthogonal by Löwdin's method, and our own script averages over energy, so counts and shares are approximate.", "A shell's centre is the mean energy of the middle 80% of its filled states, over all its element's atoms, and its marks are the means around their 10% and 90% points. Its count includes its share of the bonds, so a formally empty shell has one too.", "Energies are from the Fermi level, and states are counted down to −12 eV, or −17 for In 5s, In 5p, Sb 5s and Sb 5p. A shell may have gaps between its marks, so its centre is a mean and needn't be a level. Weight in a distant band can pull a mark far out, and the centre too.", "Densities of states are of both spins, and are converged to about 5%, except beside narrow peaks and in dips. Those at the Fermi level are averaged over about 0.1 eV, so beside a steep edge they take in its tail.", "The rest of the states lies in shells that aren't named, such as most elements' outer s, or in no orbital, as between the atoms. Most metals' empty p shells aren't projected on, so their neighbours' counts and shares take in part of that weight.", "These states are calculated without spin–orbit coupling, which would split In 5p, Pt 5d and Sb 5p."], "structure": {"cell": {"a": 12.478, "b": 7.183, "c": 5.49}, "sites": [["Pt", "4a", 0, 0, 0], ["Pt", "8e", 0.328, 0, 0], ["In", "4c", 0, 0.343, 0.25], ["Sb", "8g", 0.162, 0.8287, 0.25]], "relaxed_in": "r²SCAN", "starting_structure": "a guess, made by putting other elements into another crystal's structure, and relaxing or resizing it with learned potentials"}, "values": {"filled_shells": {"Pt 5d": {"electrons_per_atom": 9.0, "centre_eV": -3.85, "lower_mark_eV": -6.0, "upper_mark_eV": -2.0}, "In 5s": {"electrons_per_atom": 1.3, "centre_eV": -6.06, "lower_mark_eV": -8.0, "upper_mark_eV": -1.8}, "In 5p": {"electrons_per_atom": 2.0, "centre_eV": -3.87, "lower_mark_eV": null, "upper_mark_eV": -0.7}, "Sb 5s": {"electrons_per_atom": 1.7, "centre_eV": -9.98, "lower_mark_eV": -11.8, "upper_mark_eV": -3.0}, "Sb 5p": {"electrons_per_atom": 3.2, "centre_eV": -4.32, "lower_mark_eV": -7.0, "upper_mark_eV": -0.9}}, "states_at_the_fermi_level_per_eV_per_atom": 0.37, "mean_states_per_eV_per_atom_in_ranges_from_the_fermi_level": {"−1.5 to 0 eV": 0.38, "−0.3 to 0 eV": 0.33, "0 to 0.3 eV": 0.4, "0 to 1.5 eV": 0.39}, "shares_at_the_fermi_level_percent": {"Pt 5d": 35, "Sb 5p": 34, "In 5p": 13, "Sb 5s": 7, "In 5s": 3, "the rest": 8}, "states_at_the_fermi_level_per_eV_per_atom_of_its_element": {"Pt 5d": 0.26, "In 5s": 0.067, "In 5p": 0.29, "Sb 5s": 0.081, "Sb 5p": 0.38}}, "ground_state": {"method": "r²SCAN", "program": "our DFT code", "energy_above_hull_meV_per_atom": 0, "magnetic_order": "none"}, "notes_on_the_results": {"notes": ["Part of In 5p lies far down, among the s bands, which pull its lower mark down to −8.8 eV, so that isn't given as a value.", "Within 1.5 eV of the Fermi level the density of states, per eV and atom and averaged over about 0.1 eV, is highest (0.45) at −0.35 eV. Within 1.5 eV of the Fermi level it is lowest (0.29) at +1.30 eV."]}, "run_times": {"this_property": ["Our DFT code, r²SCAN single point with density of states (12 atoms, 252 k-points, 1,452-point k-mesh for the density of states): 42 s on 16 vCPUs (AMD EPYC)."]}}